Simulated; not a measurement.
{"property": "nucleation of a metal on a surface: a small cluster, flat against heaped", "metal": "Mo", "atoms": 2, "substrate": "α-cristobalite SiO₂(101) with 2.4 OSiMe₃ and 2.4 OH per nm²", "series": ["Mo clusters on α-cristobalite SiO₂(101) with 2.4 OSiMe₃ and 2.4 OH per nm², by the number of atoms", "Clusters of 2 atoms on α-cristobalite SiO₂(101) with 2.4 OSiMe₃ and 2.4 OH per nm², by the metal", "Clusters of 2 Mo atoms, by the substrate"], "slab": "The slab was cut from the bulk crystal, with two sheets of tetrahedra. Its lowest layers are held at the bulk's places, and their cut bonds are capped with H. Its top was annealed with the learned potential PET-MAD-S 1.6, and r²SCAN+rVV10 then chose among several forms. SiMe₃ took the place of H in half of the silanols. Its cell has 160 atoms. The groups are crowded, and this is one of several ways to place them.", "method": "Plane-wave PAW DFT, with a dipole correction, a 2×2 k-mesh and 0.03 eV of Gaussian smearing, from which the energies are extrapolated to none. r²SCAN+rVV10 (cutoff 570 eV) chose the structures. PBEsol (510 eV) and rev-vdW-DF2 (510 eV) relaxed those again wherever they give a value, with no wider search. All are on r²SCAN+rVV10's lattice. HSE06+D3(BJ) (510 eV) gives single points on r²SCAN+rVV10's structures. In the DFT code each final energy had a search for lower electronic states with collinear spins, which doesn't try every magnetic order. There is no spin–orbit, zero-point or thermal term, and no vibrations were calculated. The free atom is in each method's lowest state, which needn't be the real atom's.", "search": "The learned potentials PET-MAD-S v1.6.0 and PET-OMat-S v1.0.0 (with D3) and a third one relaxed 406 random, grown and altered starts, some of them as deep as the lone adatom, and any that split or came within 4.3 Å of its periodic image was dropped. r²SCAN+rVV10 at 450 eV on a 1×1 k-mesh shifted off Γ began to relax 28 of their low structures, and went on with 8, of which 4 had the full settings. A potential also chose some of the relaxations' steps, but every structure here ends on DFT's own forces (at most 0.06 eV/Å, or 0.08 in the other relaxed methods).", "definitions": "A cluster is heaped if an atom sits on top of others, or stands over 1.2 Å above one and clearly further from the slab, so an upright one counts. Any other is called flat, and can be tilted, puckered or even three-dimensional. Either may be a saddle. One under which a bond of the slab has parted counts apart, as reacted. Reactions, alloying and defects weren't searched for. But for their difference, the energies are of the lower of flat and heaped, and a positive binding is a gain.", "known_errors": "This method missed our own marks against measurements. In r²SCAN+rVV10, dimers' binding on metals had a median error of 47% (0.09 eV; always guessing the measured median gives 34%), too strong in 6 of 14, with the right sign in 10 of 11 changes over 0.1 eV. Lone atoms' binding, nearly all on metals, had a median error of 26% (0.53 eV; always guessing the measured median gives 15%), too strong in 21 of 26, with the right sign in 48 of 62 changes over 0.1 eV. Whether the flat cluster of six is the lower gave the observed wetting in 50 of 59 pairs, and wrongly said 'wets' in 9 and 'does not wet' in 0, while guessing that metals alone are wetted gets 50. No nitride, silica or passivated face was among these. A search of twice the effort from another seed, on 25 random pairs of this sort, ended over 0.1 eV lower for 8 of 129 structures and as much higher for 1 (by at most 1.2 eV, or 11% of that one's binding against free atoms). It found 6 forms that the first hadn't, and missed 3. With a denser mesh (and a metal one layer thicker) or a wider sheet, the binding per atom of 12 clusters of four against free atoms moved by at most 0.09 eV (2%). Heaped less flat moved by at most 0.11 eV (10% of its mean size), but for one case whose new search missed the lowest heap, by 2.0 eV.", "doubts": ["Some of these results are doubtful; see the notes after them."], "energies_eV": {"heaped less flat, for the whole cluster (positive if flat is lower)": {"r²SCAN+rVV10": -0.12, "PBEsol": -0.19, "rev-vdW-DF2": -0.17, "HSE06+D3(BJ)": -0.11}, "binding per atom, against lone adatoms": {"r²SCAN+rVV10": 1.32, "PBEsol": 2.45, "rev-vdW-DF2": 2.22, "HSE06+D3(BJ)": 1.13}, "binding of the last atom, against a lone adatom": {"r²SCAN+rVV10": 2.64, "PBEsol": 4.9, "rev-vdW-DF2": 4.43, "HSE06+D3(BJ)": 2.27}, "energy per atom over the bulk metal": {"r²SCAN+rVV10": 4.23, "PBEsol": 4.42, "rev-vdW-DF2": 4.13}, "binding per atom, against free atoms": {"r²SCAN+rVV10": 1.76, "PBEsol": 2.69, "rev-vdW-DF2": 2.63, "HSE06+D3(BJ)": 1.76}}, "agreement_on_the_sign": {"heaped less flat, for the whole cluster (positive if flat is lower)": "all 4 methods agree", "binding per atom, against lone adatoms": "all 4 methods agree"}, "reacted_over_the_lowest_intact_in_r²SCAN+rVV10_eV": -0.33, "structures_in_r²SCAN+rVV10": {"surface_cell_ang": [[12.86, 0.0], [-2.05, 12.69]], "flat": {"shape": "a line", "raised_atoms": 0, "distances_between_neighbours_ang": [2.02], "each_atom's_nearest_in_the_slab_ang": ["O 2.51, H 2.57", "H 2.61, H 2.88, H 2.96"], "heights_over_the_clean_slab's_highest_atom_but_H_ang": [-1.42, -0.66], "largest_move_of_a_slab_atom_but_H_ang": 0.33, "bader_charge_e": 0.22, "atoms'_Hirshfeld_moments_muB": [-2.3, 2.4], "moment_of_the_cell_muB": 0.0, "highest_filled_and_lowest_empty_level_on_the_mesh_from_the_vacuum_eV": [-3.65, -1.55], "binding_within_the_cluster_lifted_off_and_frozen_eV": 2.58, "binding_of_that_frozen_cluster_to_the_slab_eV": 0.81, "distance_to_its_periodic_image_ang": 11.5, "atoms_from_its_middle_ang": ["Mo -0.69 0.64 -0.38", "Mo 0.69 -0.64 0.38"], "nearest_slab_atoms_ang": ["O -0.73 2.25 -2.30", "H 0.60 2.80 0.14", "H 0.95 -3.22 0.12", "H 2.44 -0.32 -1.90", "H -3.45 1.41 -0.84", "H -3.46 -0.10 0.11", "H -1.55 -2.46 1.05", "H -1.05 3.15 -2.16", "H 3.05 1.44 0.97", "C -3.93 0.89 0.00"]}, "heaped": {"shape": "a line", "raised_atoms": 1, "distances_between_neighbours_ang": [2.0], "each_atom's_nearest_in_the_slab_ang": ["H 2.89, H 2.90, H 3.10, H 3.22, H 3.31", "H 2.44, O 2.58, O 2.62, O 2.77, O 2.88"], "heights_over_the_clean_slab's_highest_atom_but_H_ang": [-0.47, -2.2], "largest_move_of_a_slab_atom_but_H_ang": 0.8, "bader_charge_e": 0.26, "atoms'_Hirshfeld_moments_muB": [2.1, -2.0], "moment_of_the_cell_muB": 0.0, "highest_filled_and_lowest_empty_level_on_the_mesh_from_the_vacuum_eV": [-3.42, -1.44], "binding_within_the_cluster_lifted_off_and_frozen_eV": 2.59, "binding_of_that_frozen_cluster_to_the_slab_eV": 0.93, "distance_to_its_periodic_image_ang": 12.1, "atoms_from_its_middle_ang": ["Mo -0.14 -0.48 0.87", "Mo 0.14 0.48 -0.87"], "nearest_slab_atoms_ang": ["H 1.66 -1.39 -1.22", "O -1.68 1.93 -1.99", "O 1.92 -1.00 -2.09", "O 1.82 2.63 -1.37", "H -0.47 2.81 0.62", "O -1.03 -0.01 -3.45", "H -0.18 -3.25 0.01", "H -2.71 -2.21 0.93", "H 2.15 1.67 1.58", "H -2.05 2.77 -1.70"]}, "reacted": {"shape": "a line", "distances_between_neighbours_ang": [2.03], "each_atom's_nearest_in_the_slab_ang": ["O 2.22, O 2.47, O 2.54", "H 1.83, C 2.27"], "heights_over_the_clean_slab's_highest_atom_but_H_ang": [-2.77, -0.86], "slab_bonds_parted": {"C–H": 1}, "largest_move_of_a_slab_atom_but_H_ang": 1.25, "bader_charge_e": 1.27, "atoms'_Hirshfeld_moments_muB": [1.6, -1.7], "moment_of_the_cell_muB": 0.0, "highest_filled_and_lowest_empty_level_on_the_mesh_from_the_vacuum_eV": [-3.74, -1.81], "distance_to_its_periodic_image_ang": 12.4, "atoms_from_its_middle_ang": ["Mo 0.30 -0.16 -0.96", "Mo -0.30 0.16 0.96"], "nearest_slab_atoms_ang": ["H -2.08 -0.19 0.69", "O 1.88 1.40 -1.04", "C 1.43 1.35 1.80", "O 1.69 -2.12 -1.57", "O -1.26 -1.01 -2.77", "H -2.29 0.58 -0.64", "H 1.02 2.07 2.51", "H 2.09 0.67 2.37", "H -0.72 2.95 1.15", "H 2.44 -2.22 -0.97", "H 2.78 -0.89 0.68", "O -2.54 1.02 -1.51", "H -2.42 2.47 1.20", "Si 1.93 2.02 -2.55", "Si -2.20 0.36 -2.92", "O 2.02 0.79 -3.59", "Si 2.32 2.19 0.46", "H -1.34 -3.02 1.44"]}}, "states_in_HSE06+D3(BJ)": {"flat": {"moment_of_the_cell_muB": 0.0, "highest_filled_and_lowest_empty_level_on_the_mesh_from_the_vacuum_eV": [-3.74, -1.38]}, "heaped": {"moment_of_the_cell_muB": 0.0, "highest_filled_and_lowest_empty_level_on_the_mesh_from_the_vacuum_eV": [-3.5, -1.17]}, "clean slab": {"band_edges_from_the_vacuum_on_a_2x2_mesh_through_Gamma_eV": [-7.51, -0.78]}, "D3's_part_of_heaped_less_flat_which_can_jump_with_coordination_eV": -0.09}, "lone_adatom": {"binding_against_the_free_atom_eV": {"r²SCAN+rVV10": 0.44, "PBEsol": 0.25, "rev-vdW-DF2": 0.41, "HSE06+D3(BJ)": 0.63}, "in_r²SCAN+rVV10": {"each_atom's_nearest_in_the_slab_ang": ["H 2.77, O 2.79, H 3.12"], "heights_over_the_clean_slab's_highest_atom_but_H_ang": [-1.48], "largest_move_of_a_slab_atom_but_H_ang": 0.12, "bader_charge_e": 0.15, "atoms'_Hirshfeld_moments_muB": [5.4], "moment_of_the_cell_muB": 6.0, "highest_filled_and_lowest_empty_level_on_the_mesh_from_the_vacuum_eV": [-3.8, -1.4]}}, "free_atom's_unpaired_electrons": {"r²SCAN+rVV10": 6.0, "PBEsol": 6.0, "rev-vdW-DF2": 6.0, "HSE06+D3(BJ)": 6.0}, "bulk_metal_cohesive_energy_eV": {"r²SCAN+rVV10": 5.99, "PBEsol": 7.12, "rev-vdW-DF2": 6.76}, "clean_slab_in_r²SCAN+rVV10": {"band_edges_from_the_vacuum_on_a_2x2_mesh_through_Gamma_eV": [-6.86, -0.93]}, "notes_on_the_results": {"doubts": ["The lone adatom lies 1.5 Å below the slab's highest atom but H, and so in the surface or a hollow of it.", "An atom of the flat cluster lies 1.4 Å below the slab's highest atom but H, and so in the surface or a hollow of it.", "Under the heaped cluster, a slab atom over 4.5 Å away moved by 0.6 Å, so its energy may include a change of the surface itself.", "An atom of the heaped cluster lies 2.2 Å below the slab's highest atom but H, and so in the surface or a hollow of it.", "With 2 Mo a reacted structure lies lower in r²SCAN+rVV10, so the intact ones that the energies use are only metastable."]}, "run_times": ["relaxations with a learned potential, and not DFT, 6 runs (161 to 162 atoms): 1 to 19 s each on one shared H100.", "search for a cluster's structures on the learned potential PET-MAD-S v1.6.0, 2 runs (161 to 162 atoms): 1,403 to 1,490 s each on 8 vCPUs (AMD EPYC).", "search for a cluster's structures on the learned potential PET-OMat-S v1.0.0, 2 runs (161 to 162 atoms): 1,412 to 1,658 s each on 8 vCPUs (AMD EPYC).", "r²SCAN+rVV10 points of a first look at a cluster, in the DFT code, 15 runs (161 to 162 atoms): 160 to 588 s each on 8 vCPUs (AMD EPYC, Intel Xeon).", "r²SCAN+rVV10 points of a first look at a cluster (first steps chosen on PET-MAD-S v1.6.0, corrected to them), in the DFT code, 10 runs (161 to 162 atoms): 236 to 732 s each on 8 vCPUs (AMD EPYC, Intel Xeon).", "r²SCAN+rVV10 points of a first look at a cluster (first steps chosen on PET-OMat-S v1.0.0, corrected to them), in the DFT code, 8 runs (161 to 162 atoms): 196 to 549 s each on 8 vCPUs (AMD EPYC, Intel Xeon).", "r²SCAN+rVV10 points that relax a cluster, in the DFT code, 8 runs (161 to 162 atoms): 156 to 1,041 s each on 8 vCPUs (AMD EPYC, Intel Xeon).", "r²SCAN+rVV10 points that relax a cluster (first steps chosen on PET-MAD-S v1.6.0, corrected to them), in the DFT code, 3 runs (161 to 162 atoms): 223 to 582 s each on 8 vCPUs (AMD EPYC, Intel Xeon).", "r²SCAN+rVV10 points that relax a cluster, with the search for lower states, in the DFT code, 5 runs (161 to 162 atoms): 331 to 1,038 s each on 16 vCPUs (Intel Xeon).", "r²SCAN+rVV10 points that relax a cluster, with the search for lower states (first steps chosen on PET-MAD-S v1.6.0, corrected to them), in the DFT code (162 atoms): 1,821 s on 16 vCPUs (Intel Xeon).", "search for a cluster's structures at the lone adatom's depth, on the learned potential PET-MAD-S v1.6.0, 2 runs (162 atoms): 194 to 414 s each on 16 vCPUs (AMD EPYC, Intel Xeon).", "search for a cluster's structures at the lone adatom's depth, on the learned potential PET-OMat-S v1.0.0, 2 runs (162 atoms): 261 to 385 s each on 16 vCPUs (AMD EPYC, Intel Xeon).", "r²SCAN+rVV10 points of a first look at a cluster (first steps chosen on PET-MAD-S v1.6.0, corrected to them), in the DFT code, 2 runs (162 atoms): 33 to 36 s each on one H100.", "r²SCAN+rVV10 points of a first look at a cluster (first steps chosen on PET-OMat-S v1.0.0, corrected to them), in the DFT code, 3 runs (162 atoms): 24 to 49 s each on one H100.", "r²SCAN+rVV10 points that relax a cluster (first steps chosen on PET-MAD-S v1.6.0, corrected to them), in the DFT code (162 atoms): 32 s on one H100.", "PBEsol points that relax a cluster, with the search for lower states, in the DFT code, 3 runs (161 to 162 atoms): 293 to 928 s each on 16 vCPUs (AMD EPYC).", "rev-vdW-DF2 points that relax a cluster, with the search for lower states, in the DFT code, 3 runs (161 to 162 atoms): 244 to 1,081 s each on 16 vCPUs (AMD EPYC, Intel Xeon).", "HSE06+D3(BJ) single point of a cluster on its slab, with the search for lower states, in the DFT code, 3 runs (161 to 162 atoms): 45 to 54 s each on one H200.", "r²SCAN+rVV10 single points of a cluster lifted off its slab, with the search for lower states, in the DFT code, 2 runs (2 atoms): 82 to 169 s each on 8 vCPUs (AMD EPYC, Intel Xeon).", "r²SCAN+rVV10 relaxation of a clean slab (160 atoms): 491 s on 16 vCPUs (Intel Xeon).", "test of whether clusters break a slab's bonds, on the learned potential PET-MAD-S v1.6.0 (164 atoms): 1,029 s on 4 vCPUs (AMD EPYC).", "test of whether clusters break a slab's bonds, on the learned potential PET-OMat-S v1.0.0 (164 atoms): 821 s on 4 vCPUs (AMD EPYC).", "drawing of a cluster's random starts, 14 runs (161 to 166 atoms): 2 to 3 s each on 4 vCPUs (AMD EPYC).", "r²SCAN+rVV10 points that relax a cluster (first steps chosen on PET-OMat-S v1.0.0, corrected to them), in the DFT code (161 atoms): 553 s on 8 vCPUs (Intel Xeon).", "PBEsol relaxation of a clean slab, 2 runs (160 atoms): 266 to 339 s each on 16 vCPUs (Intel Xeon).", "rev-vdW-DF2 relaxation of a clean slab, 2 runs (160 atoms): 228 to 1,029 s each on 16 vCPUs (AMD EPYC, Intel Xeon).", "r²SCAN+rVV10 single point of a clean slab, with the search for lower states, in the DFT code (160 atoms): 132 s on 16 vCPUs (AMD EPYC).", "r²SCAN+rVV10 states of a free atom in the DFT code (1 atoms): 34 s on 8 vCPUs (AMD EPYC).", "r²SCAN+rVV10 relaxation of a bulk metal in the DFT code (1 atoms): 11 s on 8 vCPUs (AMD EPYC).", "r²SCAN+rVV10 single point of a clean slab, for its band edges, in the DFT code (160 atoms): 9 s on one H200.", "PBEsol single point of a clean slab, with the search for lower states, in the DFT code (160 atoms): 150 s on 16 vCPUs (AMD EPYC).", "PBEsol states of a free atom in the DFT code (1 atoms): 13 s on 8 vCPUs (AMD EPYC).", "PBEsol relaxation of a bulk metal in the DFT code (1 atoms): 8 s on 8 vCPUs (AMD EPYC).", "rev-vdW-DF2 single point of a clean slab, with the search for lower states, in the DFT code (160 atoms): 121 s on 16 vCPUs (AMD EPYC).", "rev-vdW-DF2 states of a free atom in the DFT code (1 atoms): 24 s on 8 vCPUs (AMD EPYC).", "rev-vdW-DF2 relaxation of a bulk metal in the DFT code (1 atoms): 8 s on 8 vCPUs (AMD EPYC).", "HSE06+D3(BJ) single point of a clean slab, with the search for lower states, in the DFT code (160 atoms): 59 s on one H200.", "HSE06+D3(BJ) states of a free atom in the DFT code (1 atoms): 25 s on 8 vCPUs (AMD EPYC).", "HSE06+D3(BJ) single point of a clean slab, for its band edges, in the DFT code (160 atoms): 12 s on one H200."]}